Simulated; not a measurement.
{"title": "Ordered monolayers of R–SiMe₂(NMe₂) (R = 1H,1H,2H,2H-perfluorodecyl) on α-cristobalite SiO₂(101) with 4.9 single silanols per nm²", "method": "Plane-wave PAW DFT in VASP 6.6.1, at 0 K with no vibrations. rev-vdW-DF2 relaxed the structures, and r²SCAN+rVV10, optB88-vdW and BEEF-vdW are single points on those. The three vdW-DFs use VASP's recommended PAW datasets at 500 eV, and r²SCAN+rVV10 harder ones at 600 eV. The single points have real-space projectors, a dipole correction and on a metal a finer mesh of k-points than the relaxations. Smearing is Gaussian, of 0.15 eV on a metal and otherwise 0.03, and energies are extrapolated to none. At each density, rigid molecules with extended chains were packed from random starts, the learned potential PET-MAD-S with D3 relaxed and varied the best of those, and DFT relaxed the lowest few. The free molecule is the lowest of up to four conformers, with its chain extended.", "known_errors": "This kind of calculation missed our marks against measured monolayers, each of which was compared at its measured density, or else at the one with the lowest energy per molecule. For 33 layers the change of work function was off by 0.5 to 0.6 eV (69 to 87%, by the functional), mostly too negative, which is about as poor as guessing one value. Only 8 of those were measured from a clean face, and there rev-vdW-DF2 was off by 0.4 eV (56%). The tilts of 22 were off by 23° (109%), mostly too large. The thicknesses of 13 were off by 18%, and the densities of 18 by 19%, both mostly too small. The energies are unchecked. A second, harder search of 55 random layers found a packing over 0.1 eV lower for 3 of them, by up to 0.3 eV (16%). It moved their changes of work function, which depend strongly on the packing, by about 0.14 eV (12%) on average, and by up to 1.6 eV. Finer k-points moved 16 layers' energies by at most 0.02 eV (0.3% on average). The layer is a perfect crystal with at most three molecules in its cell, on a flat face. So small a cell can space the heads unevenly, which overstates a layer's crowding. A real layer has disordered chains, domains and pinholes, and may rebuild the face, as thiolates do on Cu, Ag and Au by binding adatoms. The search started from the stated form of the head, with acidic protons free to move, so another form may be lower. No barrier to forming the layer, or to its falling apart, was calculated. The energies leave out the entropy that a gas loses on binding, and any solvent, so they don't by themselves say which density forms. ", "face": {"name": "α-cristobalite SiO₂(101) with 4.9 single silanols per nm²", "made": "The slab was cut from the bulk crystal, with two sheets of tetrahedra. Its lowest layers are held at the bulk's places, and their cut bonds are capped with H. Its top was annealed with the learned potential PET-MAD-S 1.6, and r²SCAN+rVV10 then chose among several forms. It keeps the lattice constants of r²SCAN+rVV10, and was relaxed again in each layer's own cell."}, "molecule": {"formula": "C₁₄H₁₆F₁₇NSi", "smiles": "CN(C)[Si](C)(C)CCC(F)(F)C(F)(F)C(F)(F)C(F)(F)C(F)(F)C(F)(F)C(F)(F)C(F)(F)F", "R": "1H,1H,2H,2H-perfluorodecyl"}, "equation": "O–H* + R–SiMe₂(NMe₂) → O–SiMe₂R* + HNMe₂", "notation": "* marks what is on the face, and a negative energy is downhill from the clean face and the gas. A tilt is from the face's normal, and the thickness runs from the clean face's highest atom to each molecule's highest, both other than H, and is averaged over the cell's molecules. The change of work function is that of the vacuum level over the face, against that under the slab. It leaves out band bending.", "layers": [{"molecules_per_nm²": 2.45, "area_per_molecule_Å²": 40.8, "molecules_in_the_cell": 2, "k_points": "2×2", "energy_of_the_equation_per_molecule_eV": {"rev-vdW-DF2": -1.38, "r²SCAN+rVV10": -1.6, "optB88-vdW": -1.95, "BEEF-vdW": -1.63}, "energy_per_area_in_rev-vdW-DF2_eV_per_nm²": -3.4, "change_of_work_function_eV": {"rev-vdW-DF2": -0.08, "r²SCAN+rVV10": -0.06, "optB88-vdW": -0.08, "BEEF-vdW": -0.07}, "tilt_of_each_tail_degrees": [47, 47], "thickness_Å": 11.3, "gauche_bonds_within_the_cell's_tails": 0, "each_molecule's_bonds_to_the_face_Å": ["Si–O 1.66", "Si–O 1.69"], "packings_relaxed_with_the_potential": 80, "DFT's_other_packings_above_it_eV_per_molecule": [0.05, 0.08]}], "structure_of_one_layer": {"molecules_per_nm²": 2.45, "cell_Å": [[7.455, -6.346, 0.0], [5.402, 6.346, 0.0], [0.0, 0.0, 42.0]], "atoms_Å": ["O 9.59 -2.07 2.33 held", "Si 10.32 -0.63 2.35 held", "H 10.81 -0.36 1.00 held", "O 9.27 0.52 2.77 held", "Si 5.98 -2.88 2.84 held", "H 5.46 -2.99 1.47 held", "O 7.45 -3.53 2.90 held", "O 6.11 -1.33 3.29 held", "Si 8.96 -3.16 3.35 held", "O 11.53 -0.60 3.41 held", "Si 9.10 1.71 3.86", "O 5.01 -3.68 3.90", "O 9.00 -2.51 4.84", "O 8.87 1.07 5.34", "O 7.80 -4.37 6.26", "Si 8.49 -2.90 6.33", "O 7.38 -1.82 6.82", "Si 9.56 1.15 6.81", "O 11.05 0.50 6.79", "O 4.33 -3.65 7.29", "Si 7.12 -5.41 7.33", "O 9.73 -2.81 7.38", "Si 7.26 -0.57 7.86", "O 8.61 0.35 7.87", "O 7.09 -4.76 8.83", "H 6.75 -3.85 8.93", "O 7.04 -1.25 9.33", "H 6.88 -0.68 10.11", "O 5.86 1.10 2.33 held", "Si 6.59 2.54 2.35 held", "H 7.08 2.81 1.00 held", "O 5.54 3.69 2.77 held", "Si 2.25 0.29 2.84 held", "H 1.73 0.18 1.47 held", "O 3.73 -0.36 2.90 held", "O 2.38 1.84 3.29 held", "Si 5.23 0.02 3.35 held", "O 7.81 2.58 3.41 held", "Si 5.38 4.89 3.87", "O 1.29 -0.50 3.90", "O 5.23 0.66 4.86", "O 5.20 4.28 5.37", "O 4.10 -1.20 6.31", "Si 4.75 0.29 6.37", "O 3.65 1.35 6.94", "Si 5.85 4.38 6.87", "O 7.34 3.73 6.91", "O 0.56 -0.43 7.39", "Si 3.47 -2.27 7.36", "O 6.01 0.36 7.40", "Si 3.53 2.64 7.93", "O 4.90 3.53 7.87", "O 3.60 -1.68 8.85", "O 3.26 2.26 9.49", "Si 3.14 -1.85 10.44", "C 4.36 -0.92 11.48", "C 1.42 -1.14 10.58", "C 3.16 -3.68 10.95", "C 2.91 -3.80 12.47", "C 2.51 -5.20 12.89", "F 3.52 -6.11 12.69", "F 1.44 -5.64 12.11", "C 2.06 -5.31 14.40", "F 1.49 -4.13 14.79", "F 3.18 -5.52 15.17", "C 1.03 -6.45 14.69", "F -0.19 -6.03 14.24", "F 1.41 -7.56 14.00", "C 0.85 -6.86 16.19", "F 0.80 -5.74 16.96", "F 1.91 -7.62 16.58", "C -0.48 -7.69 16.43", "F -1.53 -6.82 16.48", "F -0.66 -8.54 15.38", "C -0.47 -8.53 17.75", "F 0.02 -7.76 18.77", "F 0.35 -9.61 17.58", "C -1.90 -9.05 18.17", "F -2.56 -8.04 18.80", "F -2.60 -9.40 17.05", "C -1.89 -10.29 19.11", "F -3.13 -10.47 19.62", "F -1.02 -10.11 20.13", "F -1.54 -11.41 18.43", "H 4.56 0.07 11.04", "H 5.32 -1.46 11.57", "H 3.98 -0.77 12.50", "H 0.72 -1.70 9.95", "H 1.41 -0.10 10.23", "H 1.03 -1.17 11.61", "H 4.12 -4.15 10.68", "H 2.37 -4.21 10.39", "H 2.10 -3.13 12.79", "H 3.81 -3.53 13.05", "Si 3.07 3.27 10.83", "C 4.48 2.91 12.00", "C 3.09 5.06 10.30", "C 1.42 2.83 11.65", "C 1.58 1.88 12.84", "C 0.26 1.38 13.39", "F -0.47 0.73 12.41", "F -0.54 2.42 13.85", "C 0.46 0.40 14.59", "F 1.21 1.05 15.54", "F 1.19 -0.69 14.14", "C -0.83 -0.15 15.28", "F -1.40 0.86 16.00", "F -1.71 -0.57 14.33", "C -0.55 -1.36 16.24", "F 0.60 -1.15 16.93", "F -0.41 -2.49 15.47", "C -1.71 -1.62 17.27", "F -1.61 -0.70 18.27", "F -2.90 -1.45 16.62", "C -1.69 -3.05 17.90", "F -0.40 -3.35 18.26", "F -2.11 -3.95 16.96", "C -2.60 -3.19 19.16", "F -1.98 -2.59 20.22", "F -3.79 -2.56 18.93", "C -2.91 -4.67 19.57", "F -3.51 -4.67 20.78", "F -1.76 -5.38 19.64", "F -3.74 -5.25 18.68", "H 5.44 2.95 11.46", "H 4.41 1.92 12.48", "H 4.51 3.67 12.80", "H 2.20 5.32 9.71", "H 3.98 5.31 9.71", "H 3.11 5.70 11.20", "H 0.77 2.38 10.88", "H 0.93 3.77 11.98", "H 2.12 2.37 13.67", "H 2.15 0.98 12.56"]}, "run_times": ["rev-vdW-DF2 relaxation of a molecule in VASP, with the learned potential PET-MAD-S choosing the steps, 4 runs (49 atoms): 867 to 4,683 s each on 32 vCPUs (AMD EPYC).", "single points of a molecule in VASP, in rev-vdW-DF2, optB88-vdW, BEEF-vdW (49 atoms): 1,238 s on 32 vCPUs (AMD EPYC).", "single points of a molecule in VASP, in r²SCAN+rVV10 (49 atoms): 1,118 s on 32 vCPUs (AMD EPYC).", "rev-vdW-DF2 relaxation of a molecule in VASP, with the learned potential PET-MAD-S choosing the steps (10 atoms): 458 s on 8 vCPUs (AMD EPYC).", "single points of a molecule in VASP, in rev-vdW-DF2, optB88-vdW, BEEF-vdW (10 atoms): 708 s on 8 vCPUs (AMD EPYC).", "single points of a molecule in VASP, in r²SCAN+rVV10 (10 atoms): 599 s on 8 vCPUs (AMD EPYC).", "search over packings with the learned potential PET-MAD-S and D3 (134 atoms): 1,568 s on 32 vCPUs (AMD EPYC).", "rev-vdW-DF2 relaxation in VASP, with the learned potential PET-MAD-S choosing the steps, 5 runs (56 to 134 atoms): 778 to 7,573 s each on 32 vCPUs (AMD EPYC).", "single points in VASP, in rev-vdW-DF2, optB88-vdW, BEEF-vdW, 2 runs (56 to 134 atoms): 971 to 983 s each on 32 vCPUs (AMD EPYC).", "single points in VASP, in r²SCAN+rVV10, 2 runs (56 to 134 atoms): 595 to 1,173 s each on 32 vCPUs (AMD EPYC).", "single points in VASP, in rev-vdW-DF2, with spin (134 atoms): 799 s on 32 vCPUs (AMD EPYC)."]}